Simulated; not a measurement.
{"series": "Interstitials at the intrinsic stacking fault on (1 1 1) in diamond-cubic Ge", "what_changes": "the guest", "about": "These values are gathered from the members' own records, and the series may have further members that aren't given here. A pair of members is compared in the methods that have both. The methods disagree on it if two put it in opposite orders, each by more than any stated margin, and it's otherwise too close to tell if one is within that margin. Signs are counted likewise. A percentage is null where the mean size is within the margin. Agreement between methods doesn't show that they're right.", "quantities": [{"quantity": "the segregation energy on the lowest site found in the fault's own layers, in eV", "methods_and_checks": ["Each energy is against a site far from the fault, and is negative where the fault binds the guest. r²SCAN relaxed a member in VASP 6.6.1, with plane waves and PAW, and any other functional is a single point on that structure, scaled to its own volume but for HSE06, which had one k-point and adds r²SCAN's change from that to its mesh. No segregation energy has been checked against a measurement. Any checks and tests that are quoted were made in another program, our DFT code, on like cells. On 33 cases in semiconductors, the two programs' segregation energies differed on average by 0.005 eV (2%) in r²SCAN and 0.004 (2%) in HSE06, and at most by 0.04 of 1.5 eV."], "members": [{"member": "interstitial H, at a charge of +1", "r2SCAN": -0.065, "HSE06": -0.057, "PBEsol": -0.067}, {"member": "interstitial He, neutral", "r2SCAN": -0.278, "HSE06": -0.271, "PBEsol": -0.239}, {"member": "interstitial Li, at a charge of +1", "r2SCAN": -0.11, "HSE06": -0.1, "PBEsol": -0.119}, {"member": "interstitial O, neutral", "r2SCAN": -0.103, "HSE06": -0.094, "PBEsol": -0.106}, {"member": "interstitial Na, at a charge of +1", "r2SCAN": -0.549, "HSE06": -0.55, "PBEsol": -0.524}, {"member": "interstitial Ar, neutral", "r2SCAN": -1.436, "HSE06": -1.403, "PBEsol": -1.275}, {"member": "interstitial K, at a charge of +1", "r2SCAN": -1.28, "HSE06": -1.258, "PBEsol": -1.152}, {"member": "interstitial Cr, at a charge of +1", "r2SCAN": -0.086, "HSE06": -0.127, "PBEsol": -0.018}, {"member": "interstitial Fe, neutral", "r2SCAN": -0.136, "HSE06": -0.036, "PBEsol": -0.168}, {"member": "interstitial Ni, neutral", "r2SCAN": -0.224, "HSE06": -0.188, "PBEsol": -0.203}, {"member": "interstitial Cu, at a charge of +1", "r2SCAN": -0.149, "HSE06": -0.117, "PBEsol": -0.142}, {"member": "interstitial Pd, neutral", "r2SCAN": -0.223, "HSE06": -0.185, "PBEsol": -0.181}, {"member": "interstitial Ag, at a charge of +1", "r2SCAN": -0.26, "HSE06": -0.249, "PBEsol": -0.194}, {"member": "interstitial Pt, neutral", "r2SCAN": -0.356, "HSE06": -0.313, "PBEsol": -0.315}, {"member": "interstitial Au, at a charge of +1", "r2SCAN": -0.271, "HSE06": -0.23, "PBEsol": -0.248}], "agreement": {"margin": 0.01, "all methods": {"on_each_member's_sign": {"agree": 15, "disagree": 0}, "on_each_pair's_order": {"agree": 91, "disagree": 9, "too_close_to_tell": 5}}, "HSE06 against r2SCAN": {"on_each_member's_sign": {"agree": 15, "disagree": 0}, "on_each_pair's_order": {"agree": 94, "disagree": 7, "too_close_to_tell": 4}, "mean_difference": 0.0232, "mean_absolute_difference_as_percent_of_the_mean_size": 7.8, "mean_absolute_difference_in_changes_between_members_as_percent_of_their_mean_size": 8.2}, "PBEsol against r2SCAN": {"on_each_member's_sign": {"agree": 15, "disagree": 0}, "on_each_pair's_order": {"agree": 99, "disagree": 2, "too_close_to_tell": 4}, "mean_difference": 0.0383, "mean_absolute_difference_as_percent_of_the_mean_size": 12.1, "mean_absolute_difference_in_changes_between_members_as_percent_of_their_mean_size": 14.3}}}]}